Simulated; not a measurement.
{"formula": "Sr11P10", "space_group": "I4/mmm", "property": "Bader charges", "method": {"name": "r²SCAN+rVV10, with Bader's analysis of the density", "program": "our DFT code", "known_error": "In our tests on over 100 crystals, our DFT code's and VASP's mean charges of an element differed by 0.01 e in the median, and by about 0.3 e at most, in perchlorates, where our DFT code's match a calculation with all the electrons."}, "notes": ["Sites are numbered by element in the order of the structure's list, and are given only where an element's atoms differ by 0.05 e or more.", "A Bader charge is not an oxidation state: in a salt it's usually smaller, and in an alloy it also counts how the atoms share the space.", "Our own script averages the atoms' charges, and gives any maximum of the density on a bond between two like atoms of a non-metal or metalloid to those atoms.", "Electrons between the atoms, as in an electride, count as an atom's unless the density has a maximum there."], "caution": "The crystal's structure or ground state is in some doubt; see the notes after the results.", "values": {"mean_charges_e": {"Sr": 1.38, "P": -1.52}, "charges_of_unlike_sites_e": {"P1": -1.97, "P2": -2.06, "P3": -0.82, "P4": -1.92, "P5": -1.41}, "mean_basin_volumes_Å3": {"Sr": 19.7, "P": 33.6}}, "structure": {"cell": {"a": 11.422, "c": 16.97}, "sites": [["Sr", "4e", 0, 0, 0.3385], ["Sr", "8h", 0.1671, 0.1671, 0], ["Sr", "16n", 0, 0.2536, 0.1882], ["Sr", "16n", 0, 0.3277, 0.3954], ["P", "4d", 0, 0.5, 0.25], ["P", "4e", 0, 0, 0.1233], ["P", "8h", 0.3983, 0.3983, 0], ["P", "8i", 0.3545, 0, 0], ["P", "16m", 0.2147, 0.2147, 0.3086]], "relaxed_in": "r²SCAN+rVV10", "starting_structure": "a guess, made by putting other elements into another crystal's structure, and relaxing or resizing it with learned potentials"}, "ground_state": {"method": "r²SCAN+rVV10", "program": "our DFT code", "energy_above_hull_meV_per_atom": 67, "magnetic_order": "ferrimagnetic", "kind_of_order_is_decided_in_this_method": false}, "notes_on_the_results": {"notes": ["The remaining notes are on the crystal's structure and ground state.", "The magnetic order is undecided, since the lowest states are too close to rank with confidence. DFT often gives a metal weak moments that the real one lacks, so this one's may not be real.", "The ground state's Fermi level lies about 0.6 eV below a gap of about 0.6 eV, with 4 holes between them for every 42 atoms."]}, "run_times": {"this_property": ["Our DFT code, r²SCAN+rVV10 single point with Bader charges (42 atoms, 72 k-points, spin-polarised): 2.9 min on 16 vCPUs (Intel Xeon)."]}}